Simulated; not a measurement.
{"subject": "Segregation of Al to the Σ5 (210)[001] symmetric tilt boundary of W (bcc)", "series": ["Guests at the Σ5 (210)[001] symmetric tilt boundary of W (bcc), in which the guest changes", "Al at the grain boundaries of W (bcc), in which the boundary changes", "Al at the Σ5 (210)[001] symmetric tilt boundary of bcc metals, in which the host changes"], "method": "Plane-wave PAW r²SCAN, at a cutoff of 330 eV, with no spin–orbit coupling, zero-point energy or entropy. The periodic cell has 146 sites and one guest for every 0.90 nm² of the boundary, 7.1 Å from its images. Its size is fixed, and its second boundary, whose atoms are held, is 13.2 Å away. The learned potential PET-MAD proposed forms at the boundary from 38 starts. r²SCAN relaxed 7 of those forms, mostly the likeliest to be lowest. The perfect crystal, in a cell of 128 sites, was searched likewise. The starts had the guest both on sites and in holes, and an atom that it replaces goes to the perfect crystal. A guest beside a vacancy wasn't tried, and a large one may lie lower there. Relaxations ran to 0.015 eV/Å, looser than the program's default, on 4 k-points with a Gaussian smearing of 0.25 eV. Each energy is a single point on 24 k-points, at a smearing of 0.15 eV, with a search for lower electronic states, extrapolated to no smearing. In those the program solves a few k-points and interpolates to the rest, which isn't its default, and the search's trials take a coarser mesh. The other cells' meshes are about as dense. The other methods are such single points on r²SCAN's lowest structures, scaled to their own volume of W: PBEsol (330 eV, lengths × 0.9952) and RPBE (330 eV, lengths × 1.0091). Neighbours are an element's atoms up to 1.25 times as far as its nearest. A Bader charge is left out where the program warned that the basins are ill-defined. A segregation energy is a form's energy less that of the guest's lowest form in the perfect crystal, so a negative one means that the boundary binds it. Whether the guest would dissolve or precipitate isn't tested.", "known_errors": "In our tests on 14 cases in metals, twice the area moved the lowest segregation energy by 0.04 eV on average (6% of the mean size, and at most 0.20 eV), and the change in the work of separation by 0.05 eV on average (5% of the mean size, and at most 0.39 eV). Harder searches on other potentials found a form over 0.05 eV lower, in the bulk or at the boundary, in none of 40 random cases, and on the faces in 1 of 40.", "lab_check": "This sort missed its lab check, of segregation energies in metals. Differences between guests' enthalpies in one metal were off by 0.43 eV, or 139% of their measured size. The median of three of our higher-energy boundaries stood for a polycrystal. Ours is the lowest site's energy at 0 K, while a measurement is made hot, and averages over many sites.", "clean_boundary": {"method": "r²SCAN", "crystal": "bcc", "sigma": 5, "disorientation_deg": 36.87, "energy_J_m2": 2.856, "excess_volume_A": 0.3, "work_of_separation_J_m2": 5.21, "roomiest_hole_radius_A": 2.09, "roomiest_hole_radius_in_the_bulk_A": 1.77, "repeat_in_coincidence_cells": 4, "found_by": "A search of 7,752 trials on interatomic potentials, ranked by the learned PET-MAD, varied the grains' slide, the boundary's number of atoms and its repeat, at the crystal's composition. r²SCAN relaxed the lowest candidates, and this is the lowest of those that ended soundly, or the simplest that ties with it. Another form lies within 3% of its energy."}, "in_the_perfect_crystal": [{"form": "in place of W", "r²SCAN": {"site_without_the_guest": {"neighbours": "14 W at a mean 2.92 Å", "Voronoi_volume_A3": 15.9}, "guest_to_neighbours_A": {"W": [2.77, 2.77, 2.77, 2.77, 2.77, 2.77, 2.77, 2.77, 3.13, 3.13, 3.13, 3.13, 3.14, 3.14]}, "guest_Voronoi_volume_A3": 16.1, "largest_move_of_the_host_A": 0.04, "guest_Bader_charge_e": 1.59}}], "at_the_boundary": [{"form": "in place of W, 0.3 Å from the plane", "such_places_per_nm2": 2.23, "r²SCAN": {"site_without_the_guest": {"neighbours": "9 W at a mean 2.74 Å", "Voronoi_volume_A3": 16.1}, "guest_off_that_site_A": 0.39, "guest_to_neighbours_A": {"W": [2.52, 2.57, 2.57, 2.6, 2.63, 2.71, 2.78, 2.82, 2.87, 3.03]}, "guest_Voronoi_volume_A3": 15.2, "largest_move_of_the_host_A": 0.16, "guest_Bader_charge_e": 1.72, "segregation_energy_eV": -0.91}}, {"form": "in place of W, 0.5 Å from the plane", "such_places_per_nm2": 2.23, "r²SCAN": {"site_without_the_guest": {"neighbours": "9 W at a mean 2.77 Å", "Voronoi_volume_A3": 16.8}, "guest_off_that_site_A": 0.64, "guest_to_neighbours_A": {"W": [2.53, 2.57, 2.58, 2.6, 2.62, 2.71, 2.77, 2.82, 2.87, 3.03]}, "guest_Voronoi_volume_A3": 15.2, "largest_move_of_the_host_A": 0.55, "guest_Bader_charge_e": 1.72, "segregation_energy_eV": -0.89}}, {"form": "in place of W, 0.5 Å from the plane", "such_places_per_nm2": 1.11, "r²SCAN": {"site_without_the_guest": {"neighbours": "8 W at a mean 2.71 Å", "Voronoi_volume_A3": 16.7}, "guest_off_that_site_A": 0.97, "guest_to_neighbours_A": {"W": [2.52, 2.57, 2.57, 2.61, 2.64, 2.71, 2.78, 2.82, 2.87, 3.03]}, "guest_Voronoi_volume_A3": 15.2, "largest_move_of_the_host_A": 0.78, "guest_Bader_charge_e": 1.71, "segregation_energy_eV": -0.88}}, {"form": "in place of W, 2.5 Å from the plane (the tightest site)", "such_places_per_nm2": 2.23, "r²SCAN": {"site_without_the_guest": {"neighbours": "13 W at a mean 2.87 Å", "Voronoi_volume_A3": 15.5}, "guest_to_neighbours_A": {"W": [2.62, 2.64, 2.65, 2.67, 2.76, 2.76, 2.85, 2.86, 2.97, 3.03, 3.11, 3.13, 3.18]}, "guest_Voronoi_volume_A3": 15.5, "largest_move_of_the_host_A": 0.18, "segregation_energy_eV": -0.41}}, {"form": "in place of W, 2.4 Å from the plane", "such_places_per_nm2": 2.23, "r²SCAN": {"site_without_the_guest": {"neighbours": "13 W at a mean 2.91 Å", "Voronoi_volume_A3": 16.2}, "guest_to_neighbours_A": {"W": [2.62, 2.64, 2.66, 2.67, 2.76, 2.76, 2.86, 2.86, 2.96, 3.02, 3.11, 3.14, 3.18]}, "guest_Voronoi_volume_A3": 15.5, "largest_move_of_the_host_A": 0.85, "guest_Bader_charge_e": 1.68, "segregation_energy_eV": -0.35}}, {"form": "in place of W, 1.0 Å from the plane", "such_places_per_nm2": 2.23, "r²SCAN": {"site_without_the_guest": {"neighbours": "11 W at a mean 2.86 Å", "Voronoi_volume_A3": 16.5}, "guest_to_neighbours_A": {"W": [2.65, 2.66, 2.68, 2.68, 2.71, 2.74, 2.77, 2.92, 3.05, 3.18, 3.2]}, "guest_Voronoi_volume_A3": 16.3, "largest_move_of_the_host_A": 0.15, "segregation_energy_eV": -0.32}}, {"form": "in place of W, 1.4 Å from the plane (the roomiest site)", "such_places_per_nm2": 2.23, "r²SCAN": {"site_without_the_guest": {"neighbours": "15 W at a mean 3.09 Å", "Voronoi_volume_A3": 18.7}, "guest_to_neighbours_A": {"W": [2.83, 2.85, 2.86, 2.9, 2.94, 3.01, 3.07, 3.07, 3.12, 3.21, 3.24, 3.25, 3.3, 3.44, 3.48]}, "guest_Voronoi_volume_A3": 19.1, "largest_move_of_the_host_A": 0.07, "guest_Bader_charge_e": 1.03, "segregation_energy_eV": -0.19}}], "lowest_form": {"segregation_energy_eV": {"r²SCAN": -0.91, "PBEsol": -0.76, "RPBE": -0.82}, "agreement": "The methods agree on the sign. In r²SCAN, PBEsol and RPBE the boundary binds the guest. They span 0.15 eV, or 16% of the largest."}, "cohesion": {"method": "The cell is parted at the weakest cut that was found for the clean boundary (others may be as weak) by 13 Å of vacuum, with a dipole correction, and relaxed. The change in the work of separation is the guest's energy on the faces less that in its lowest form at the boundary (Rice and Wang's measure), so a positive one strengthens it and a negative one embrittles it. This is ideal brittle parting, with no plasticity, and it matters only as far as the guest gathers there. r²SCAN relaxed 3 of the potential's forms on the faces.", "lab_check": "This sort passed its lab check, of the sign of a guest's effect on cohesion in metals. Most of those measurements are loose, and the size of the change is unchecked.", "with_the_guest_in_its_lowest_form_on_or_just_under_either_face": {"form": "in place of W, in the outermost plane of a face", "r²SCAN": {"site_without_the_guest": {"neighbours": "7 W at a mean 2.80 Å"}, "guest_to_neighbours_A": {"W": [2.71, 2.71, 2.73, 2.74, 3.08, 3.09, 3.09, 3.11]}, "largest_move_of_the_host_A": 0.08, "guest_Bader_charge_e": 0.83, "change_in_work_function_eV": 0.0, "segregation_energy_eV": -2.04}, "change_in_work_of_separation_eV_per_guest": {"r²SCAN": -1.12, "PBEsol": -1.24, "RPBE": -1.05}, "at_this_coverage": {"r²SCAN": {"J_m2": -0.2, "percent_of_the_clean_work": -3.8}}, "agreement": "The methods agree on the sign. In r²SCAN, PBEsol and RPBE it lowers the work of separation of the boundary. They span 0.19 eV, or 15% of the largest."}, "with_the_guest_left_where_that_cut_finds_it": "the same form"}, "structure": {"about": "The lowest form at the boundary, relaxed in r²SCAN, in Å, from the guest outwards. The boundary is normal to z.", "cell": [[12.676, 0.0, 0.0], [0.0, 7.086, 0.0], [0.0, 0.0, 26.468]], "atoms": "Al 0.00 0.00 0.00; W 2.42 0.44 0.57; W -2.50 0.39 0.45; W -1.50 0.63 -1.99; W 0.07 -2.08 1.56; W 1.66 0.62 -1.95; W -1.50 -2.19 -0.55; W 1.65 -2.16 -0.55; W 0.05 0.72 2.73; W 0.09 2.70 -0.97; W 0.08 -1.52 -2.62; W -1.54 2.79 2.01; W 1.64 2.81 2.03; W -3.14 -2.04 1.57; W 3.26 -2.04 1.57; W -1.54 -1.40 3.60; W 1.65 -1.39 3.61; W 0.09 1.33 -4.01; W -3.12 2.74 -0.97; W -3.07 -1.51 -2.61; W 3.28 2.70 -0.93; W -3.16 0.72 2.94; W 3.25 -1.52 -2.60; W 3.24 0.74 3.00; W -1.49 3.42 -3.25; W 1.67 3.41 -3.23; W -4.61 0.63 -1.86; W -1.49 -0.80 -4.74; W 4.96 0.36 0.81; W 1.68 -0.80 -4.72; W -5.06 0.37 0.69; W -4.65 -2.08 -0.53; W 4.83 0.61 -1.78; W -3.09 1.34 -3.99; W 4.82 -2.06 -0.52; W 3.27 1.34 -3.96; W -1.52 1.42 4.96; W 1.62 1.43 4.98; W 0.05 3.52 4.23; W 0.05 -0.70 5.68; W -4.69 2.82 2.04; W 4.80 2.84 2.08; W -4.72 -1.41 3.64; W 0.09 -2.93 -5.39; W 4.82 -1.40 3.65; W -3.12 3.53 4.26; W 3.22 3.54 4.28; W -3.12 -0.71 5.73; W -4.66 3.44 -3.21; W 3.22 -0.71 5.75; W -1.49 2.05 -6.13; W 1.67 2.05 -6.10; W -4.66 -0.79 -4.69; W 4.85 3.43 -3.18; W 4.84 -0.79 -4.67; W -6.28 -2.09 1.58; W 0.09 -0.07 -6.84; W -3.08 -2.93 -5.38; W -6.27 2.68 -0.91; W -6.24 -1.50 -2.59; W 3.26 -2.93 -5.37; W -6.29 0.74 3.04; W -4.70 1.42 5.03; W 4.81 1.43 5.05; W -1.53 -2.85 6.38; W 1.63 -2.84 6.39; W 0.05 2.11 7.09; W -3.08 -0.07 -6.83; W -6.25 1.34 -3.94; W 3.26 -0.07 -6.81; W -4.66 2.05 -6.08; W -1.53 -0.01 7.83; W -1.49 -2.19 -7.53; W 1.68 -2.20 -7.50; W 1.63 0.00 7.84; W 4.85 2.04 -6.06; W -3.12 2.11 7.12; W 3.22 2.12 7.14; W -6.29 3.53 4.31; W -4.70 -2.85 6.42; W 4.80 -2.85 6.43; W -6.29 -0.72 5.78; W 0.09 2.76 -8.26; W -6.25 -2.92 -5.35; W 0.05 -2.14 8.48; W -4.66 -2.20 -7.47; W 1.68 0.67 -8.97; W -1.49 0.68 -9.01; W 4.85 -2.19 -7.45; W -4.70 -0.01 7.87; W -3.07 2.76 -8.23; W 4.80 -0.01 7.88; W -6.25 -0.07 -6.80; W 3.26 2.76 -8.20; W -3.12 -2.14 8.51; W 3.21 -2.14 8.54; W 0.10 -1.47 -9.62; W -1.53 2.80 9.21; W -6.29 2.12 7.17; W 1.64 2.80 9.24; W 0.05 0.69 9.96; W -4.66 0.66 -8.94; W 4.85 0.65 -8.93; W -3.09 -1.47 -9.61; W 3.28 -1.48 -9.60; W -3.12 0.70 9.98; W 3.22 0.71 10.01; W -6.25 2.75 -8.18; W -4.71 2.80 9.27; W -1.52 -1.46 10.61; W 4.80 2.81 9.29; W -6.29 -2.14 8.57; W 1.62 -1.44 10.62; W 1.73 3.49 -10.32; W -1.50 3.51 -10.42; W 0.07 1.46 -11.29; W -6.26 -1.49 -9.58; W -4.69 -1.44 10.64; W 3.24 1.39 -11.20; W -3.04 1.42 -11.25; W 0.05 3.48 11.23; W -4.67 3.47 -10.23; W 4.79 -1.44 10.66; W 4.85 3.45 -10.19; W -1.51 -0.87 -11.68; W 1.70 -0.83 -11.66; W -6.29 0.72 10.05; W -3.10 3.49 11.26; W 3.17 3.51 11.36; W -1.55 1.36 12.19; W 1.66 1.39 12.23; W -4.69 -0.84 -11.66; W 4.85 -0.79 -11.65; W 0.05 -0.79 12.69; W -6.22 1.36 -11.15; W -3.09 -0.84 12.70; W 3.20 -0.83 12.70; W -4.74 1.42 12.29; W 4.82 1.46 12.32; W 1.19 -3.26 -12.86; W -1.39 -3.25 -13.03; W 3.71 -3.26 -12.57; W -6.28 3.53 11.46; W -3.89 -3.36 -12.72; W -6.26 -0.87 12.72; W 6.29 -3.25 -12.40"}, "run_times": ["relaxations with the learned potential PET-MAD, which propose the guest's sites, 3 runs (128 to 146 atoms): 97 to 311 s each on 16 vCPUs (AMD EPYC, Intel Xeon).", "r²SCAN relaxation, 21 runs (128 to 147 atoms): 111 to 1,052 s each on 8 vCPUs (AMD EPYC, AMD EPYC 9755, Intel Xeon).", "r²SCAN single point, with a search for lower electronic states, in the DFT code (128 atoms): 31 s on one H200.", "r²SCAN single point, with a search for lower electronic states, in the DFT code, 11 runs (128 to 147 atoms): 433 to 1,880 s each on 16 vCPUs (AMD EPYC, AMD EPYC 9755, Intel Xeon).", "PBEsol stresses of the perfect crystal, for its lattice, in the DFT code (1 atoms): 4 s on 16 vCPUs (AMD EPYC).", "PBEsol single point, with a search for lower electronic states, in the DFT code, 3 runs (128 to 146 atoms): 134 to 1,115 s each on 16 vCPUs (AMD EPYC, Intel Xeon).", "PBEsol single point, with a search for lower electronic states, in the DFT code (128 atoms): 14 s on one H200.", "RPBE stresses of the perfect crystal, for its lattice, in the DFT code (1 atoms): 5 s on 16 vCPUs (AMD EPYC).", "RPBE single point, with a search for lower electronic states, in the DFT code, 3 runs (128 to 146 atoms): 373 to 551 s each on 16 vCPUs (AMD EPYC, Intel Xeon, Intel Xeon Platinum 8124M).", "RPBE single point, with a search for lower electronic states, in the DFT code (128 atoms): 12 s on one H200.", "PBEsol single point, with a search for lower electronic states, in the DFT code, 2 runs (146 atoms): 22 to 26 s each on one H100.", "RPBE single point, with a search for lower electronic states, in the DFT code, 2 runs (146 atoms): 19 to 26 s each on one H100.", "r²SCAN single point, with a search for lower electronic states, in the DFT code (146 atoms): 85 s on one H100."]}